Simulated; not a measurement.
{"formula": "CaTi4(AsO4)6", "space_group": "R-3", "property": "phonon spectrum", "method": {"name": "harmonic phonons by finite displacements in r²SCAN", "program": "The DFT code for the forces and phonopy 4.13 for the interpolation, with our own scripts for the force constants and sums", "known_error": "In our tests of r²SCAN on insulators without moments, the highest optical frequency at Γ, without any longitudinal shift, was typically 1.3% from the measured one (91 crystals) and the entropy at 298 K 1.2% (62), with nine in ten within about 6 and 4%, but one soft polar mode was 30% too low."}, "notes": ["The force constants are from frozen waves at 4 distinct wavevectors, on a superlattice that is at least 17 Å across.", "The LO–TO splitting is from Born charges and ε∞ found by perturbation theory with r²SCAN.", "The optical frequencies at Γ are without the shift of the longitudinal modes.", "The sums over the modes are given whether or not the crystal survives to each temperature, and leave out anharmonicity and thermal expansion.", "An instability between the calculated wavevectors could be missed, as could a weak one to a uniform strain.", "The Debye temperature is that of a Debye spectrum with the same mean frequency, and can lie far from the usual one, which rests on the sound waves.", "The dispersion's lines are in the reciprocal axes of the conventional cell, and run from Γ up to the wave that doubles the primitive cell. A point with * is interpolated, which is least sure for the lowest branches, and can make a real mode imaginary. At ζ = 0 the longitudinal modes have their shift for that direction. Only the lowest and the highest modes are listed, and … stands for the rest.", "Wavevectors q are in the reciprocal axes of the conventional cell.", "The remaining notes are on the crystal's structure and ground state.", "In a wide-gap oxide of Ti, V, Nb, Ta, Mo or W, the gap in r²SCAN is typically 0 to 15% below the measured edge of absorption, by our tests."], "values": {"has_imaginary_modes": false, "highest_frequency_cm-1": 1028, "optical_frequencies_at_gamma_cm-1": [67, 67, 78, 78, 104, 104, 121, 123, 126, 126, 130, 134, 134, 136, 150, 150, 151, 170, 170, 196, 199, 199, 203, 204, 209, 209, 223, 231, 231, 237, 255, 255, 258, 258, 260, 263, 268, 268, 284, 284, 293, 296, 296, 302, 324, 324, 324, 324, 324, 331, 351, 351, 354, 371, 371, 373, 373, 388, 391, 391, 397, 401, 405, 405, 425, 436, 436, 436, 459, 465, 467, 486, 486, 497, 497, 519, 519, 548, 783, 783, 783, 783, 796, 796, 796, 807, 810, 810, 825, 825, 831, 831, 831, 919, 921, 921, 924, 924, 954, 984, 989, 998], "highest_longitudinal_frequency_at_gamma_cm-1": 1028, "frequencies_at_zone_boundary_cm-1": {"q = (1/2, 0, 1/2)": [42, 47, 67, 71, 81, 84, 87, 88, 92, 107, 111, 114, 117, 126, 136, 139, 145, 159, 163, 163, 166, 177, 180, 185, 189, 197, 213, 214, 218, 228, 230, 239, 239, 248, 255, 257, 258, 261, 272, 274, 280, 281, 284, 288, 294, 304, 309, 309, 317, 321, 324, 326, 342, 343, 351, 356, 359, 372, 382, 386, 389, 392, 396, 401, 404, 417, 418, 426, 435, 445, 450, 464, 469, 484, 487, 498, 498, 510, 512, 525, 544, 782, 785, 789, 791, 797, 798, 804, 805, 812, 820, 822, 824, 827, 835, 912, 916, 921, 924, 933, 940, 976, 986, 994, 995], "q = (0, 1/2, 1)": [42, 53, 67, 70, 78, 79, 80, 96, 97, 102, 109, 109, 111, 122, 122, 130, 134, 142, 161, 166, 172, 174, 186, 203, 209, 210, 216, 223, 226, 228, 230, 235, 238, 241, 249, 254, 257, 259, 266, 267, 278, 284, 285, 290, 290, 300, 308, 311, 316, 318, 322, 332, 336, 339, 351, 357, 359, 372, 375, 383, 391, 394, 397, 404, 405, 418, 423, 433, 440, 446, 447, 457, 466, 472, 476, 484, 497, 508, 522, 536, 546, 779, 780, 784, 785, 796, 804, 806, 810, 815, 819, 820, 820, 829, 836, 912, 914, 920, 922, 934, 935, 971, 986, 988, 1009], "q = (0, 0, 3/2)": [51, 51, 60, 60, 87, 89, 89, 93, 93, 97, 114, 114, 127, 127, 130, 140, 140, 145, 162, 162, 176, 176, 178, 198, 198, 203, 213, 214, 214, 216, 230, 230, 245, 246, 246, 246, 253, 253, 270, 270, 286, 290, 290, 291, 293, 293, 304, 316, 316, 318, 334, 334, 340, 340, 347, 360, 360, 364, 364, 379, 397, 400, 400, 414, 414, 418, 424, 429, 434, 458, 458, 459, 468, 470, 470, 507, 507, 515, 515, 537, 540, 780, 780, 785, 785, 796, 796, 808, 808, 810, 822, 825, 825, 833, 833, 918, 921, 921, 923, 925, 925, 965, 968, 994, 1027]}, "dispersion_cm-1": {"(ζ, 0, 0)": {"ζ = 0": [0, 0, 0, 67, 67, 78, 81, 104, 109, 121, 123, 126, 126, 130, 134, 134, 136, 150, 151, 154, "…", 954, 973, 984, 989, 998], "ζ = 3/4*": [43, 54, 58, 63, 74, 80, 91, 96, 101, 107, 113, 118, 122, 123, 129, "…", 932, 966, 978, 992, 1017], "ζ = 3/2": [42, 53, 67, 70, 78, 79, 80, 96, 97, 102, 109, 109, 111, 122, 122, 130, "…", 935, 971, 986, 988, 1009]}, "(ζ, ζ, 0)": {"ζ = 0": [0, 0, 0, 67, 67, 78, 81, 104, 109, 121, 123, 126, 126, 130, 134, 134, 136, 150, 151, 154, "…", 954, 973, 984, 989, 998], "ζ = 1/3*": [48, 58, 61, 68, 74, 80, 85, 92, 97, 102, 105, 111, 116, 124, 130, "…", 939, 976, 983, 991, 1002], "ζ = 1/2": [42, 53, 67, 70, 78, 79, 80, 96, 97, 102, 109, 109, 111, 122, 122, "…", 935, 971, 986, 988, 1009]}, "(0, 0, ζ)": {"ζ = 0": [0, 0, 0, 67, 67, 78, 78, 104, 104, 121, 123, 126, 126, 130, 134, 134, 136, 150, 150, 151, 170, 170, 196, 199, 199, "…", 924, 924, 954, 984, 990, 1028], "ζ = 3/4*": [39, 39, 61, 61, 62, 78, 78, 103, 103, 103, 124, 124, 129, 129, 131, 135, 139, 145, 150, 150, 177, 177, 183, "…", 925, 925, 958, 979, 992, 1027], "ζ = 3/2": [51, 51, 60, 60, 87, 89, 89, 93, 93, 97, 114, 114, 127, 127, 130, 140, 140, 145, 162, 162, 176, 176, 178, "…", 925, 925, 965, 968, 994, 1027]}}, "density_of_states": {"bin_width_cm-1": 100, "percent_of_modes": [9, 15, 20, 17, 13, 4, 0, 5, 8, 9, 1]}, "mean_frequency_cm-1": 414, "mean_frequency_by_element_cm-1": {"Ca": 168, "Ti": 322, "As": 332, "O": 460}, "debye_temperature_of_the_mean_frequency_K": 795, "widest_gap_cm-1": 228, "branch_groups": [{"branches": 81, "range_cm-1": [0, 549], "kinetic_energy_percent": {"O": 63, "As": 19, "Ti": 15}}, {"branches": 14, "range_cm-1": [777, 837], "kinetic_energy_percent": {"O": 84, "As": 15}}, {"branches": 10, "range_cm-1": [907, 1028], "kinetic_energy_percent": {"O": 93}}], "zero_point_energy_meV_per_atom": 77.0, "vibrational_free_energy_meV_per_atom": {"50 K": 77, "100 K": 75, "200 K": 66, "298 K": 51, "600 K": -31, "1000 K": -193}, "vibrational_entropy_J_per_K_mol_atoms": {"50 K": 1.4, "100 K": 4.8, "200 K": 12.1, "298 K": 18.5, "600 K": 32.8, "1000 K": 44.7}, "isochoric_heat_capacity_J_per_K_mol_atoms": {"50 K": 2.8, "100 K": 7.4, "200 K": 14.1, "298 K": 17.8, "600 K": 22.4, "1000 K": 23.9}, "isochoric_specific_heat_at_298_K_J_per_g_K": 0.585, "mean_on_site_force_constant_N_per_m": {"Ca": 90, "Ti": 364, "As": 773, "O": 277}, "rms_displacement_along_one_axis_at_298_K_Å": {"Ca": 0.13, "Ti": 0.075, "As": 0.075, "O": 0.112}, "rms_displacement_along_one_axis_at_0_K_Å": {"Ca": 0.059, "Ti": 0.04, "As": 0.036, "O": 0.062}, "rms_displacement_by_axis_at_298_K_Å": {"Ca": {"c": 0.073, "perpendicular to c": 0.15}, "Ti": {"c": 0.071, "perpendicular to c": 0.077}, "As": {"c": 0.08, "perpendicular to c": 0.073}, "O": {"c": 0.117, "perpendicular to c": 0.11}}}, "structure": {"cell": {"a": 8.62, "c": 22.641}, "sites": [["Ca", "3a", 0, 0, 0], ["Ti", "6c", 0, 0, 0.1452], ["Ti", "6c", 0, 0, 0.3578], ["As", "18f", 0.0049, 0.2836, 0.7474], ["O", "18f", -0.0027, 0.185, 0.8125], ["O", "18f", 0.0214, 0.1827, 0.0841], ["O", "18f", 0.0854, 0.2163, 0.4025], ["O", "18f", 0.09, 0.2122, 0.6943]], "relaxed_in": "r²SCAN", "starting_structure": "a guess, made by putting other elements into another crystal's structure, and relaxing or resizing it with learned potentials"}, "ground_state": {"method": "r²SCAN", "program": "dft", "energy_above_hull_meV_per_atom": 0, "magnetic_order": "none"}, "notes_on_the_results": {"notes": ["The zone's boundary is listed only where a wave doubles the cell. The softest mode there has 60% of its kinetic energy on O, 19% on As and 15% on Ca. Ca moves furthest."]}, "run_times": {"this_property": ["r²SCAN single point (35 atoms, 32 k-points): 52 s on 4 vCPUs (Intel Xeon).", "r²SCAN single point, 163 runs: from 12 s (35 atoms, 32 k-points) to 85 s (70 atoms, 16 k-points) on 16 vCPUs, summing to 1.8 h.", "r²SCAN DFPT permittivity and Born charges with their ground state (35 atoms, 25 k-points, further k-points of its own for the field's response): 36 s on 16 vCPUs (Intel Xeon).", "phonopy, phonon spectrum and thermal properties from given force constants (35 atoms): 12 s on 4 vCPUs (AMD EPYC).", "phonopy, phonon density of states from given force constants (35 atoms): 6 s on 4 vCPUs (AMD EPYC).", "phonopy, phonon dispersion from given force constants (35 atoms): 1 s on 4 vCPUs (AMD EPYC).", "Together these used 30 vCPU-hours."]}}